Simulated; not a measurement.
{"formula": "Sr6Sc2Al4O15", "space_group": "C2", "property": "phonon spectrum", "method": {"name": "harmonic phonons by finite displacements in r²SCAN", "program": "The DFT code for the forces and phonopy 4.13 for the interpolation, with our own scripts for the force constants and sums", "known_error": "In our tests of r²SCAN on insulators without moments, the highest optical frequency at Γ, without any longitudinal shift, was typically 1.3% from the measured one (91 crystals) and the entropy at 298 K 1.2% (62), with nine in ten within about 6 and 4%, but one soft polar mode was 30% too low."}, "notes": ["The force constants are from frozen waves at 6 distinct wavevectors, on a superlattice that is at least 11 Å across.", "The LO–TO splitting is from Born charges and ε∞ found by perturbation theory with r²SCAN.", "The optical frequencies at Γ are without the shift of the longitudinal modes.", "The sums over the modes are given whether or not the crystal survives to each temperature, and leave out anharmonicity and thermal expansion.", "An instability between the calculated wavevectors could be missed, as could a weak one to a uniform strain.", "The Debye temperature is that of a Debye spectrum with the same mean frequency, and can lie far from the usual one, which rests on the sound waves.", "The dispersion's lines are in the reciprocal axes of the conventional cell, and run from Γ up to the wave that doubles the primitive cell. A point with * is interpolated, which is least sure for the lowest branches, and can make a real mode imaginary. At ζ = 0 the longitudinal modes have their shift for that direction.", "Wavevectors q are in the reciprocal axes of the conventional cell.", "The remaining notes are on the crystal's structure and ground state.", "The gap in r²SCAN is typically 20 to 30% too narrow, by our tests."], "structure": {"cell": {"a": 17.215, "b": 5.626, "c": 7.559, "beta": 91.33}, "sites": [["Sr", "2a", 0, 0, 0], ["Sr", "2b", 0, 0.9401, 0.5], ["Sr", "4c", 0.1621, 0.5464, 0.9722], ["Sr", "4c", 0.1736, 0.5268, 0.4983], ["Sc", "4c", 0.1583, 0.0263, 0.2489], ["Al", "4c", 0.0153, 0.5007, 0.2283], ["Al", "4c", 0.1923, 0.0352, 0.7552], ["O", "2a", 0, 0.4846, 0], ["O", "4c", 0.0549, 0.2225, 0.2779], ["O", "4c", 0.0707, 0.6064, 0.6894], ["O", "4c", 0.0874, 0.7222, 0.2537], ["O", "4c", 0.1401, 0.03, 0.9535], ["O", "4c", 0.1616, 0.0296, 0.5303], ["O", "4c", 0.2383, 0.3012, 0.2278], ["O", "4c", 0.2472, 0.3006, 0.7664]], "relaxed_in": "r²SCAN", "starting_structure": "a guess, made by putting other elements into another crystal's structure, and relaxing or resizing it with learned potentials"}, "values": {"has_imaginary_modes": false, "highest_frequency_cm-1": 963, "optical_frequencies_at_gamma_cm-1": [74, 74, 85, 92, 93, 99, 103, 107, 110, 112, 119, 131, 143, 143, 149, 149, 158, 159, 172, 173, 175, 181, 186, 187, 190, 203, 207, 208, 219, 227, 229, 234, 244, 248, 260, 267, 286, 297, 300, 304, 308, 322, 328, 328, 338, 363, 364, 365, 373, 380, 388, 405, 418, 433, 442, 447, 455, 465, 470, 481, 488, 503, 571, 685, 698, 699, 701, 733, 736, 739, 751, 757, 763, 790, 801, 839, 859, 945], "highest_longitudinal_frequency_at_gamma_cm-1": 962, "frequencies_at_zone_boundary_cm-1": {"q = (1, 0, 0)": [53, 64, 67, 74, 82, 86, 89, 98, 98, 102, 107, 109, 115, 121, 128, 134, 138, 149, 151, 156, 163, 171, 172, 176, 180, 183, 183, 187, 199, 200, 203, 219, 235, 236, 244, 251, 256, 257, 283, 285, 291, 300, 307, 314, 318, 330, 339, 340, 353, 355, 375, 379, 389, 406, 409, 430, 435, 448, 456, 458, 466, 475, 486, 497, 511, 570, 682, 698, 701, 720, 736, 740, 746, 747, 749, 790, 794, 817, 849, 882, 945], "q = (0, 0, 1/2)": [66, 67, 70, 70, 81, 86, 94, 99, 101, 102, 111, 113, 122, 127, 130, 132, 133, 146, 146, 149, 156, 164, 169, 178, 181, 181, 191, 197, 202, 205, 210, 217, 219, 224, 227, 236, 274, 275, 294, 303, 306, 307, 321, 321, 326, 328, 346, 348, 351, 356, 364, 371, 389, 391, 420, 430, 442, 452, 459, 464, 465, 470, 485, 490, 502, 555, 677, 696, 699, 701, 729, 734, 736, 761, 763, 790, 804, 815, 853, 863, 963], "q = (1, 0, 1/2)": [68, 69, 74, 80, 84, 86, 92, 97, 99, 103, 105, 110, 119, 121, 128, 129, 139, 145, 153, 154, 165, 170, 171, 172, 177, 179, 191, 196, 200, 210, 213, 215, 230, 231, 237, 246, 252, 253, 273, 293, 297, 309, 318, 330, 333, 341, 341, 346, 353, 356, 361, 367, 371, 401, 429, 432, 442, 445, 464, 465, 474, 477, 482, 482, 511, 550, 678, 690, 699, 700, 730, 736, 739, 755, 767, 785, 806, 814, 856, 876, 958], "q = (1/2, 1/2, 0)": [73, 75, 78, 87, 90, 96, 98, 102, 111, 112, 117, 126, 131, 133, 135, 141, 146, 149, 153, 155, 166, 177, 179, 181, 190, 196, 203, 206, 221, 224, 235, 242, 246, 248, 257, 264, 272, 276, 280, 288, 288, 294, 295, 300, 308, 318, 322, 328, 334, 347, 349, 366, 373, 391, 403, 417, 439, 448, 458, 465, 470, 472, 496, 513, 522, 564, 678, 681, 715, 724, 734, 742, 749, 755, 760, 776, 804, 821, 843, 868, 943], "q = (1/2, 1/2, 1/2)": [75, 80, 81, 85, 93, 96, 100, 101, 110, 113, 115, 122, 127, 128, 131, 137, 148, 149, 153, 162, 164, 174, 178, 183, 190, 195, 206, 211, 218, 222, 233, 240, 246, 251, 255, 261, 274, 277, 279, 288, 290, 300, 304, 308, 309, 318, 327, 332, 342, 352, 362, 367, 378, 389, 419, 422, 436, 445, 449, 458, 478, 486, 495, 503, 511, 547, 671, 675, 717, 724, 732, 738, 741, 754, 755, 772, 814, 825, 860, 868, 950]}, "dispersion_cm-1": {"(ζ, 0, 0)": {"ζ = 0": [0, 0, 0, 74, 75, 85, 91, 95, 99, 103, 110, 112, 113, 120, 131, 143, 143, 149, 151, 158, 159, 172, 173, 180, 183, 186, 190, 203, 205, 208, 213, 219, 229, 230, 238, 243, 260, 263, 267, 286, 298, 300, 304, 308, 323, 328, 335, 338, 363, 365, 371, 374, 388, 400, 418, 421, 440, 442, 455, 465, 470, 481, 482, 498, 503, 571, 685, 698, 701, 719, 733, 738, 746, 751, 760, 763, 801, 832, 839, 882, 945], "ζ = 1/2*": [35, 40, 62, 70, 76, 85, 88, 96, 97, 103, 107, 110, 115, 119, 131, 140, 145, 148, 151, 158, 162, 171, 173, 175, 182, 184, 188, 195, 202, 203, 206, 220, 228, 239, 241, 247, 254, 262, 277, 285, 295, 300, 305, 311, 323, 325, 335, 345, 354, 360, 374, 376, 389, 402, 415, 429, 436, 443, 455, 459, 472, 477, 483, 497, 508, 571, 684, 698, 701, 720, 734, 740, 746, 749, 751, 778, 799, 824, 846, 882, 945], "ζ = 1": [53, 64, 67, 74, 82, 86, 89, 98, 98, 102, 107, 109, 115, 121, 128, 134, 138, 149, 151, 156, 163, 171, 172, 176, 180, 183, 183, 187, 199, 200, 203, 219, 235, 236, 244, 251, 256, 257, 283, 285, 291, 300, 307, 314, 318, 330, 339, 340, 353, 355, 375, 379, 389, 406, 409, 430, 435, 448, 456, 458, 466, 475, 486, 497, 511, 570, 682, 698, 701, 720, 736, 740, 746, 747, 749, 790, 794, 817, 849, 882, 945]}, "(0, ζ, 0)": {"ζ = 0": [0, 0, 0, 74, 77, 85, 92, 93, 99, 103, 107, 111, 119, 119, 131, 143, 145, 149, 158, 159, 171, 173, 175, 181, 184, 187, 190, 192, 206, 207, 208, 226, 227, 234, 235, 244, 248, 260, 267, 286, 297, 300, 304, 308, 322, 328, 337, 362, 365, 365, 373, 380, 387, 403, 405, 431, 433, 442, 447, 462, 466, 470, 485, 488, 504, 572, 687, 698, 699, 722, 736, 739, 750, 753, 757, 790, 795, 814, 859, 864, 945], "ζ = 1/2*": [73, 76, 77, 89, 89, 96, 99, 102, 109, 114, 118, 121, 128, 133, 137, 141, 145, 148, 157, 163, 167, 171, 176, 181, 188, 197, 202, 215, 217, 224, 229, 242, 246, 251, 254, 267, 270, 275, 284, 288, 290, 293, 295, 304, 304, 318, 322, 328, 339, 340, 350, 366, 374, 388, 401, 420, 442, 446, 461, 463, 467, 473, 496, 511, 523, 564, 677, 681, 715, 724, 733, 744, 747, 757, 758, 777, 808, 815, 846, 867, 943], "ζ = 1": [53, 64, 67, 74, 82, 86, 89, 98, 98, 102, 107, 109, 115, 121, 128, 134, 138, 149, 151, 156, 163, 171, 172, 176, 180, 183, 183, 187, 199, 200, 203, 219, 235, 236, 244, 251, 256, 257, 283, 285, 291, 300, 307, 314, 318, 330, 339, 340, 353, 355, 375, 379, 389, 406, 409, 430, 435, 448, 456, 458, 466, 475, 486, 497, 511, 570, 682, 698, 701, 720, 736, 740, 746, 747, 749, 790, 794, 817, 849, 882, 945]}, "(0, 0, ζ)": {"ζ = 0": [0, 0, 0, 74, 75, 88, 91, 93, 99, 103, 107, 110, 112, 119, 131, 143, 143, 149, 149, 158, 162, 172, 174, 181, 185, 186, 190, 203, 204, 207, 212, 219, 229, 229, 237, 243, 249, 260, 286, 289, 298, 304, 308, 322, 328, 328, 338, 344, 363, 365, 365, 373, 381, 388, 418, 432, 440, 446, 455, 465, 469, 481, 481, 491, 503, 571, 685, 698, 701, 701, 733, 737, 751, 751, 763, 787, 801, 813, 839, 862, 962], "ζ = 1/4*": [43, 45, 70, 75, 78, 82, 89, 96, 99, 102, 106, 109, 116, 120, 129, 137, 146, 147, 148, 152, 159, 163, 173, 178, 187, 189, 194, 199, 202, 208, 210, 214, 220, 228, 234, 242, 255, 273, 288, 296, 299, 306, 317, 324, 326, 330, 333, 345, 358, 364, 366, 376, 378, 396, 418, 432, 440, 442, 458, 463, 468, 475, 486, 492, 501, 564, 682, 697, 699, 702, 732, 734, 740, 760, 763, 793, 797, 816, 846, 863, 963], "ζ = 1/2": [66, 67, 70, 70, 81, 86, 94, 99, 101, 102, 111, 113, 122, 127, 130, 132, 133, 146, 146, 149, 156, 164, 169, 178, 181, 181, 191, 197, 202, 205, 210, 217, 219, 224, 227, 236, 274, 275, 294, 303, 306, 307, 321, 321, 326, 328, 346, 348, 351, 356, 364, 371, 389, 391, 420, 430, 442, 452, 459, 464, 465, 470, 485, 490, 502, 555, 677, 696, 699, 701, 729, 734, 736, 761, 763, 790, 804, 815, 853, 863, 963]}}, "density_of_states": {"bin_width_cm-1": 50, "percent_of_modes": [0, 9, 13, 11, 10, 8, 9, 6, 5, 6, 2, 1, 0, 3, 6, 4, 3, 2, 1, 1]}, "mean_frequency_cm-1": 353, "mean_frequency_by_element_cm-1": {"Sr": 133, "Sc": 294, "Al": 496, "O": 411}, "debye_temperature_of_the_mean_frequency_K": 678, "widest_gap_cm-1": 98, "branch_groups": [{"branches": 65, "range_cm-1": [0, 524], "kinetic_energy_percent": {"O": 52, "Sr": 28, "Al": 11}}, {"branches": 1, "range_cm-1": [547, 572], "kinetic_energy_percent": {"Al": 67, "O": 30}}, {"branches": 12, "range_cm-1": [670, 832], "kinetic_energy_percent": {"O": 73, "Al": 26}}, {"branches": 2, "range_cm-1": [839, 886], "kinetic_energy_percent": {"O": 64, "Al": 35}}, {"branches": 1, "range_cm-1": [943, 963], "kinetic_energy_percent": {"O": 84, "Al": 16}}], "zero_point_energy_meV_per_atom": 65.7, "vibrational_free_energy_meV_per_atom": {"50 K": 65, "100 K": 64, "200 K": 53, "298 K": 35, "600 K": -56, "1000 K": -232}, "vibrational_entropy_J_per_K_mol_atoms": {"50 K": 1.5, "100 K": 5.6, "200 K": 14.1, "298 K": 21.1, "600 K": 36.0, "1000 K": 48.1}, "isochoric_heat_capacity_J_per_K_mol_atoms": {"50 K": 3.4, "100 K": 8.9, "200 K": 15.6, "298 K": 19.1, "600 K": 23.0, "1000 K": 24.2}, "isochoric_specific_heat_at_298_K_J_per_g_K": 0.537, "mean_on_site_force_constant_N_per_m": {"Sr": 115, "Sc": 266, "Al": 471, "O": 210}, "rms_displacement_along_one_axis_at_298_K_Å": {"Sr": 0.087, "Sc": 0.066, "Al": 0.063, "O": 0.093}, "rms_displacement_along_one_axis_at_0_K_Å": {"Sr": 0.041, "Sc": 0.04, "Al": 0.042, "O": 0.06}, "rms_displacement_by_axis_at_298_K_Å": {"Sr": {"a": 0.087, "b": 0.093, "c": 0.08}, "Sc": {"a": 0.063, "b": 0.061, "c": 0.074}, "Al": {"a": 0.065, "b": 0.062, "c": 0.062}, "O": {"a": 0.093, "b": 0.095, "c": 0.091}}}, "ground_state": {"method": "r²SCAN", "program": "dft", "energy_above_hull_meV_per_atom": 0, "magnetic_order": "none"}, "notes_on_the_results": {"notes": ["The zone's boundary is listed only where a wave doubles the cell. The softest mode there has 78% of its kinetic energy on Sr, and moves the atoms mostly along b. Sr moves furthest."]}, "run_times": {"this_property": ["r²SCAN single point (27 atoms, 48 k-points): 84 s on 4 vCPUs (Intel Xeon).", "r²SCAN single point, 370 runs: from 12 s (27 atoms, 48 k-points) to 84 s (54 atoms, 24 k-points) on 16 vCPUs, summing to 3.6 h.", "r²SCAN DFPT permittivity and Born charges with their ground state (27 atoms, 24 k-points, further k-points of its own for the field's response): 16 s on 16 vCPUs (AMD EPYC).", "phonopy, phonon spectrum and thermal properties from given force constants (27 atoms): 10 s on 4 vCPUs (AMD EPYC).", "phonopy, phonon density of states from given force constants (27 atoms): 5 s on 4 vCPUs (AMD EPYC).", "phonopy, phonon dispersion from given force constants (27 atoms): 2 s on 4 vCPUs (AMD EPYC).", "Together these used 57 vCPU-hours."]}}